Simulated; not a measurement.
{"series": "Adsorption of RuCp2 on NHx-ended nitrides", "what_changes": "the nitride", "about": "These values are gathered from the members' own records, and the series may have further members that aren't given here. A pair of members is compared in the methods that have both. The methods disagree on it if two put it in opposite orders, each by more than any stated margin, and it's otherwise too close to tell if one is within that margin. Signs are counted likewise. A percentage is null where the mean size is within the margin. Agreement between methods doesn't show that they're right.", "quantities": [{"quantity": "adsorption energy, in eV", "methods_and_checks": ["Plane-wave PAW DFT, with one adsorbate in a periodic slab's cell. A learned potential proposed the poses, r²SCAN+rVV10 relaxed the best, and the other functionals took its lowest structure, which they relaxed again on metals and left as it was elsewhere, so another form may be lower in them. Each value is for the lowest structure found in which the adsorbate stays whole, counted from the clean slab and the free adsorbate, and is negative for binding. A member that reacted in every start, or in effect in its lowest structure, is missing. Reactions weren't searched for and no barrier was calculated, so a member with no remark on a lower product may be only metastable too. Members can also differ in their cell, as each one's coverage shows, and unlike surfaces in their slab's thickness and in how fully they're ended."], "members": [{"member": "AlN(0001), with NH₂ on three in four of the top Al atoms and NH₃ on the rest", "note": "1.0 per nm²; no bond to the surface; its class is unchecked against measurements", "r²SCAN+rVV10": -0.52, "rev-vdW-DF2": -0.42, "RPBE-D3": -0.55, "HSE06-D3": -0.55, "ωB97M-V": -0.61}, {"member": "β-Si₃N₄(0001) with 6.0 NH₂ and 6.0 NH per nm²", "note": "0.7 per nm²; no bond to the surface; its class is unchecked against measurements", "r²SCAN+rVV10": -0.56, "rev-vdW-DF2": -0.47, "RPBE-D3": -0.57, "HSE06-D3": -0.62, "ωB97M-V": -0.62}, {"member": "TiN(111), with a full layer of NH in the places of the next N", "note": "1.1 per nm²; no bond to the surface; its class is unchecked against measurements", "r²SCAN+rVV10": -0.63, "rev-vdW-DF2": -0.51, "vdW-DF2": -0.52}, {"member": "GaN(0001), with NH₂ on three in four of the top Ga atoms and NH₃ on the rest", "note": "1.0 per nm²; no bond to the surface; its class is unchecked against measurements", "r²SCAN+rVV10": -0.54, "rev-vdW-DF2": -0.43, "RPBE-D3": -0.52, "HSE06-D3": -0.57, "ωB97M-V": -0.59}, {"member": "θ-TaN(0001), with a full layer of NH in the places of the next N", "note": "1.1 per nm²; no bond to the surface; its class is unchecked against measurements", "r²SCAN+rVV10": -0.64, "rev-vdW-DF2": -0.51, "vdW-DF2": -0.52}], "agreement": {"margin": 0.05, "all methods": {"on_each_member's_sign": {"agree": 5, "disagree": 0}, "on_each_pair's_order": {"agree": 4, "disagree": 0, "too_close_to_tell": 6}}, "rev-vdW-DF2 against r²SCAN+rVV10": {"on_each_member's_sign": {"agree": 5, "disagree": 0}, "on_each_pair's_order": {"agree": 4, "disagree": 0, "too_close_to_tell": 6}, "mean_difference": 0.11, "mean_absolute_difference_as_percent_of_the_mean_size": 19.0, "mean_absolute_difference_in_changes_between_members_as_percent_of_their_mean_size": 30.3}, "RPBE-D3 against r²SCAN+rVV10": {"on_each_member's_sign": {"agree": 3, "disagree": 0}, "on_each_pair's_order": {"agree": 0, "disagree": 0, "too_close_to_tell": 3}, "mean_difference": -0.00667, "mean_absolute_difference_as_percent_of_the_mean_size": 3.7, "mean_absolute_difference_in_changes_between_members_as_percent_of_their_mean_size": null}, "HSE06-D3 against r²SCAN+rVV10": {"on_each_member's_sign": {"agree": 3, "disagree": 0}, "on_each_pair's_order": {"agree": 0, "disagree": 0, "too_close_to_tell": 3}, "mean_difference": -0.04, "mean_absolute_difference_as_percent_of_the_mean_size": 7.4, "mean_absolute_difference_in_changes_between_members_as_percent_of_their_mean_size": null}, "ωB97M-V against r²SCAN+rVV10": {"on_each_member's_sign": {"agree": 3, "disagree": 0}, "on_each_pair's_order": {"agree": 0, "disagree": 0, "too_close_to_tell": 3}, "mean_difference": -0.0667, "mean_absolute_difference_as_percent_of_the_mean_size": 12.3, "mean_absolute_difference_in_changes_between_members_as_percent_of_their_mean_size": null}, "vdW-DF2 against r²SCAN+rVV10": {"on_each_member's_sign": {"agree": 2, "disagree": 0}, "on_each_pair's_order": {"agree": 0, "disagree": 0, "too_close_to_tell": 1}, "mean_difference": 0.115, "mean_absolute_difference_as_percent_of_the_mean_size": 18.1, "mean_absolute_difference_in_changes_between_members_as_percent_of_their_mean_size": null}}}]}